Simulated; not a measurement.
{"property": "how strain changes a point defect's energies", "host": "wurtzite AlN", "formula": "AlN", "defect": "O on a site of N paired with Ti on a site of Al", "symbol": "O_N–Ti_Al", "method": "Plane-wave PAW DFT, in a supercell of 300 sites with one k-point at Γ, Gaussian smearing of 0.01 eV and no symmetry, at 0 K and without vibrations, dispersion or spin–orbit coupling. Each charge starts from its own lowest site, structure and spin, which a search of many sites, rebonded shapes and random moves had found in r²SCAN and HSE06, without strain and with an older build. HSE06 relaxed the atoms to 0.005 eV/Å without strain, and to 0.01 at each strain of the series. DD-r²SCAN and r²SCAN each moved the atoms again, without strain. Each method has its own lattice and elastic constants, and its cutoff's middle is 510 eV in HSE06, 570 eV in DD-r²SCAN and 570 eV in r²SCAN. DD-r²SCAN is a dielectric-dependent global hybrid on r²SCAN, whose 23.6% of exact exchange is the inverse of r²SCAN's optical permittivity. G₀W₀ gives only the slope of the host's gap, on r²SCAN's orbitals and lattice and among 6×6×2 k-points, and warned that its gap or screening isn't converged. Each relaxed cell was searched for lower electronic states, with an open shell's net spin held. A strained one starts from the unstrained structure and magnetic order, so another form may come lower under strain. Dipoles come from the stress less the perfect supercell's, averaged over the defect's own symmetry. Charged formation energies have Kumagai and Oba's correction, with r²SCAN's static permittivity and its slope in the strain. Their dipoles take the band edge's own slope, in place of the program's estimated offset.", "known_error": "Against measurements, and as a share of their mean size, HSE06 missed the volumes of 12 dopants in Si, Ge, GaAs and diamond by 20% on average, the pressure shifts of 16 levels in Si, Ge, GaAs and InP by 19%, and the traceless dipoles of 6 defects in Si and diamond by 26%, with every clear sign right. Most of those levels' shifts are largely the band's own. No other host was checked, and so no oxide or nitride.", "definitions": "Strain and stress are positive in tension. The conventional cell's a lies along x and its b in the plane of x and y, and tensors are listed as xx, yy, zz, yz, xz and xy. The elastic dipole is minus the formation energy's slope in the strain, with the atoms' chemical potentials fixed. The relaxation volume is that energy's slope in the pressure, where 1 Å³ is 6.24 meV/GPa. It's the crystal's change of volume at a fixed number of sites. An atom's listed neighbours are only its nearest, and may leave out bonds that are over about a tenth longer. A charged defect's values depend on where its electrons go, and have the Fermi level tied to the valence band's top unless they name the conduction band. Where a strain splits either edge, dipoles and slopes take its mean, while the series takes the highest valence state and the lowest conduction one. Under biaxial strain the crystal is a film on the named plane with a free face, and under uniaxial stress a bar along the named direction with free sides, both by linear elasticity. Slopes are for the printed orientation under each equivalent plane or direction. The series takes at each sign the one that lowers the energy most, as if the defect could turn. Each charge is oriented and turned by itself, so the difference of two charges' printed slopes needn't be a level's. The values hold only for the printed form and its copies under the host's symmetry. Any form on an unlike site or along an unlike bond (basal instead of along c, or the reverse) wasn't strained, though it can lie close in energy and have slopes of the other sign.", "notes": ["By the search it can also take the charge +2, at which it wasn't strained.", "The series has no value for the charge 0 at any strain, since its run didn't finish.", "The series has no value for the charge -1 at any strain, since its run didn't finish."], "host_crystal": {"space_group": "P6_3mc", "a_b_c_Å": {"HSE06": [3.105, 3.105, 4.968], "DD-r²SCAN": [3.094, 3.094, 4.951], "r²SCAN": [3.107, 3.107, 4.979]}, "volume_per_atom_Å3": {"HSE06": 10.37, "DD-r²SCAN": 10.26, "r²SCAN": 10.41}, "bulk_modulus_GPa": {"HSE06": 212, "DD-r²SCAN": 220, "r²SCAN": 210}, "elastic_constants_in_HSE06_GPa": {"C11": 406, "C12": 140, "C13": 110, "C33": 381, "C44": 123, "C66": 133}, "band_gap_eV": {"HSE06": 5.62, "DD-r²SCAN": 6.79, "r²SCAN": 4.91}, "gap_under_pressure_meV_per_GPa": {"HSE06": 43.7, "DD-r²SCAN": 43.8, "r²SCAN": 42.1, "G₀W₀": 47.5}, "dipole_to_add_per_unit_charge_for_the_conduction_band_in_HSE06_eV": [12.2, 12.2, 4.4, 0.0, 0.0, 0.0]}, "states": [{"charge": 1, "net_spin_μB": 1, "structure_in_HSE06": {"point_group_within_0.04_Å": "m", "in_words": "One O has 3 Al at 1.90 to 1.92 Å and 1 Ti at 2.09 Å, and lies 0.20 Å from a site of N, which in the perfect crystal has 4 neighbours at a mean 1.89 Å. One Ti has 3 N at 1.93 to 2.06 Å and 1 O at 2.09 Å, and lies 0.16 Å from a site of Al, which in the perfect crystal has 4 neighbours at a mean 1.89 Å. The largest moments, in μB, are 0.84 on Ti.", "nearest_atoms_Å": ["Ti 0.00 1.02 0.25", "O 0.00 -1.02 -0.25", "Al 1.60 -1.79 0.42", "Al -1.60 -1.79 0.42", "Al 0.00 -0.88 -2.17", "N 1.66 1.91 -0.20", "N -1.66 1.91 -0.20", "N 0.00 0.96 2.31"]}, "Bader_charges_and_volumes_in_HSE06": "O -1.72 e and 14.0 Å³; Ti +1.86 e and 9.2 Å³; the perfect host's Al +2.48 e and 3.7 Å³; the perfect host's N -2.48 e and 17.0 Å³", "elastic_dipole_eV": {"HSE06": [3.1, 4.3, 6.1, 0.8, 0.0, 0.0], "DD-r²SCAN": [3.3, 4.6, 6.1, 0.8, 0.0, 0.0], "r²SCAN": [3.0, 4.4, 6.3, 0.7, 0.0, 0.0]}, "relaxation_volume_Å3": {"HSE06": 3.5, "DD-r²SCAN": 3.5, "r²SCAN": 3.6}, "relaxation_volume_with_the_Fermi_level_at_the_conduction_band_Å3": {"HSE06": 10.5, "DD-r²SCAN": 10.5, "r²SCAN": 10.3}, "slopes_of_the_formation_energy": {"meV_per_%_of_biaxial_strain": {"(0 0 1)": {"HSE06": -39, "DD-r²SCAN": -45, "r²SCAN": -40}}, "meV_per_%_of_strain_under_uniaxial_stress": {"[1 0 0]": {"HSE06": -6, "DD-r²SCAN": -8, "r²SCAN": -5}, "[1 1 0], [0 1 0]": {"HSE06": -18, "DD-r²SCAN": -20, "r²SCAN": -19}}}}, {"charge": 0, "net_spin_μB": 2, "structure_in_HSE06": {"point_group_within_0.04_Å": "m", "in_words": "One Ti has 3 N at 2.05 to 2.14 Å and 1 O at 2.16 Å, and lies 0.15 Å from a site of Al, which in the perfect crystal has 4 neighbours at a mean 1.89 Å. One O has 3 Al at 1.86 to 1.89 Å and 1 Ti at 2.16 Å, and lies 0.33 Å from a site of N, which in the perfect crystal has 4 neighbours at a mean 1.89 Å. The largest moments, in μB, are 1.54 on Ti.", "nearest_atoms_Å": ["O 0.91 0.52 -0.26", "Ti -0.91 -0.52 0.26", "Al 2.27 -0.53 0.42", "Al 0.67 2.23 0.42", "Al 0.67 0.39 -2.13", "N -2.64 0.46 -0.22", "N -0.92 -2.52 -0.22", "N -0.92 -0.53 2.40"]}, "Bader_charges_and_volumes_in_HSE06": "Ti +1.47 e and 10.8 Å³; O -1.77 e and 13.7 Å³", "elastic_dipole_eV": {"HSE06": [10.8, 9.3, 2.5, -0.4, -0.7, 1.2], "DD-r²SCAN": [11.4, 9.9, 3.1, -0.5, -0.9, 1.3], "r²SCAN": [10.6, 8.9, 2.0, -0.4, -0.6, 1.4]}, "relaxation_volume_Å3": {"HSE06": 5.4, "DD-r²SCAN": 5.7, "r²SCAN": 5.2}, "slopes_of_the_formation_energy": {"meV_per_%_of_biaxial_strain": {"(0 0 1)": {"HSE06": -186, "DD-r²SCAN": -196, "r²SCAN": -184}}, "meV_per_%_of_strain_under_uniaxial_stress": {"[1 0 0], [1 1 0]": {"HSE06": -75, "DD-r²SCAN": -79, "r²SCAN": -76}, "[0 1 0]": {"HSE06": -48, "DD-r²SCAN": -51, "r²SCAN": -45}}}}, {"charge": -1, "net_spin_μB": 3, "structure_in_HSE06": {"point_group_within_0.04_Å": "1", "in_words": "One Ti has 3 N at 2.06 to 2.21 Å, 1 O at 2.16 Å and 4 Al at 2.86 to 2.95 Å, and lies 0.25 Å from a site of Al, which in the perfect crystal has 4 neighbours at a mean 1.89 Å. One O has 3 Al at 1.79 to 1.91 Å and 1 Ti at 2.16 Å, and lies 0.44 Å from a site of N, which in the perfect crystal has 4 neighbours at a mean 1.89 Å. The largest moments, in μB, are 1.80 on Ti, 0.19 on Al, 0.11 on O and 0.11 on Al.", "nearest_atoms_Å": ["O 0.83 0.63 -0.29", "Ti -0.83 -0.63 0.29", "Al 0.59 2.24 0.46", "Al 0.59 0.36 -2.10", "Al 2.02 -0.63 0.48", "N -1.05 -2.61 -0.21", "N -2.67 0.40 -0.15", "N -1.02 -0.56 2.50", "Al 0.55 -3.21 0.47", "Al -1.00 -2.42 -2.04"]}, "Bader_charges_and_volumes_in_HSE06": "Ti +1.18 e and 12.2 Å³; O -1.82 e and 13.4 Å³", "elastic_dipole_eV": {"HSE06": [15.1, 15.8, 0.2, -0.5, 0.0, 0.1], "DD-r²SCAN": [15.8, 16.2, 1.4, -1.0, -0.2, 0.1], "r²SCAN": [14.7, 15.4, -0.7, 0.0, 0.3, 0.2]}, "relaxation_volume_Å3": {"HSE06": 7.4, "DD-r²SCAN": 7.6, "r²SCAN": 7.0}, "relaxation_volume_with_the_Fermi_level_at_the_conduction_band_Å3": {"HSE06": 0.4, "DD-r²SCAN": 0.6, "r²SCAN": 0.3}, "slopes_of_the_formation_energy": {"meV_per_%_of_biaxial_strain": {"(0 0 1)": {"HSE06": -308, "DD-r²SCAN": -313, "r²SCAN": -305}}, "meV_per_%_of_strain_under_uniaxial_stress": {"[1 0 0]": {"HSE06": -105, "DD-r²SCAN": -109, "r²SCAN": -104}, "[1 1 0]": {"HSE06": -112, "DD-r²SCAN": -114, "r²SCAN": -113}, "[0 1 0]": {"HSE06": -111, "DD-r²SCAN": -111, "r²SCAN": -109}}}}], "levels": [{"transition": "(+1/0)", "above_the_valence_band_eV": {"HSE06": 4.04, "DD-r²SCAN": 4.46, "r²SCAN": 3.51}, "growth_of_its_distance_from_the_valence_band_meV_per_GPa": {"HSE06": 12, "DD-r²SCAN": 14, "r²SCAN": 10}, "growth_of_its_distance_from_the_conduction_band_meV_per_GPa": {"HSE06": 31, "DD-r²SCAN": 30, "r²SCAN": 32}}, {"transition": "(0/-1)", "above_the_valence_band_eV": {"HSE06": 5.29, "DD-r²SCAN": 5.87, "r²SCAN": 4.61}, "growth_of_its_distance_from_the_valence_band_meV_per_GPa": {"HSE06": 12, "DD-r²SCAN": 12, "r²SCAN": 11}, "growth_of_its_distance_from_the_conduction_band_meV_per_GPa": {"HSE06": 32, "DD-r²SCAN": 32, "r²SCAN": 31}}], "agreement_of_the_methods": "Each of the defect's volumes and slopes has 3 methods. Of the 17 that aren't close to zero, they agree on every sign, and their range is a median 5% of the largest size. They agree on the order of the charges' volumes.", "series_in_HSE06": {"hydrostatic_pressure": {"volume_change_%": [-1.5, 0.0, 1.5], "pressure_GPa": [3.27, 0.0, -3.08], "band_gap_eV": [5.761, 5.623, 5.485], "charge_+1": {"change_in_formation_energy_meV": [70, 0, -68], "the_same_at_the_conduction_band_meV": [208, 0, -206], "mean_distance_from_O_to_its_3_nearest_Al_Å": [1.898, 1.91, 1.921], "mean_distance_from_Ti_to_its_3_nearest_N_Å": [1.97, 1.978, 1.985]}, "charge_0": {"change_in_formation_energy_meV": [null, 0, null], "mean_distance_from_Ti_to_its_3_nearest_N_Å": [null, 2.083, null], "mean_distance_from_O_to_its_3_nearest_Al_Å": [null, 1.866, null]}, "charge_-1": {"change_in_formation_energy_meV": [null, 0, null], "mean_distance_from_Ti_to_its_3_nearest_N_Å": [null, 2.143, null], "mean_distance_from_O_to_its_3_nearest_Al_Å": [null, 1.846, null]}, "(+1/0)_above_the_valence_band_eV": [null, 4.044, null], "(0/-1)_above_the_valence_band_eV": [null, 5.288, null]}, "biaxial_strain_on_(0 0 1)": {"strain_%": [-2.0, -1.0, 0.0, 1.0, 2.0], "stress_GPa": [-10.51, -5.05, 0.0, 4.65, 8.92], "volume_change_per_unit_strain": 1.42, "band_gap_eV": [6.014, 5.84, 5.623, 5.405, 5.189], "rise_of_the_valence_top_beyond_its_mean_slope_meV": [28, -2, 0, -4, -15], "charge_+1": {"change_in_formation_energy_meV": [94, 34, 0, -45, -101], "the_same_at_the_conduction_band_meV": [485, 251, 0, -263, -535], "mean_distance_from_O_to_its_3_nearest_Al_Å": [1.893, 1.901, 1.91, 1.919, 1.927], "mean_distance_from_Ti_to_its_3_nearest_N_Å": [1.958, 1.967, 1.978, 1.988, 1.998]}, "charge_0": {"change_in_formation_energy_meV": [null, null, 0, null, null], "mean_distance_from_Ti_to_its_3_nearest_N_Å": [null, null, 2.083, null, null], "mean_distance_from_O_to_its_3_nearest_Al_Å": [null, null, 1.866, null, null]}, "charge_-1": {"change_in_formation_energy_meV": [null, null, 0, null, null], "mean_distance_from_Ti_to_its_3_nearest_N_Å": [null, null, 2.143, null, null], "mean_distance_from_O_to_its_3_nearest_Al_Å": [null, null, 1.846, null, null]}, "(+1/0)_above_the_valence_band_eV": [null, null, 4.044, null, null], "(0/-1)_above_the_valence_band_eV": [null, null, 5.288, null, null]}, "uniaxial_stress_along_[1 0 0]_unless_another_is_named": {"strain_%": [-1.0, 0.0, 1.0], "stress_GPa": [-3.53, 0.0, 3.35], "volume_change_per_unit_strain": 0.51, "band_gap_eV": [5.698, 5.623, 5.544], "charge_+1": {"direction": ["[1 0 0]", null, "[1 1 0]"], "change_in_formation_energy_meV": [3, 0, -21], "the_same_at_the_conduction_band_meV": [79, 0, -99], "mean_distance_from_O_to_its_3_nearest_Al_Å": [1.903, 1.91, 1.911], "mean_distance_from_Ti_to_its_3_nearest_N_Å": [1.973, 1.978, 1.981]}, "charge_0": {"change_in_formation_energy_meV": [null, 0, null], "mean_distance_from_Ti_to_its_3_nearest_N_Å": [null, 2.083, null], "mean_distance_from_O_to_its_3_nearest_Al_Å": [null, 1.866, null]}, "charge_-1": {"change_in_formation_energy_meV": [null, 0, null], "mean_distance_from_Ti_to_its_3_nearest_N_Å": [null, 2.143, null], "mean_distance_from_O_to_its_3_nearest_Al_Å": [null, 1.846, null]}, "(+1/0)_above_the_valence_band_eV": [null, 4.044, null], "(0/-1)_above_the_valence_band_eV": [null, 5.288, null]}}, "run_times": ["HSE06 relaxation and search for lower states of the perfect supercell, in the DFT code (300 atoms): 30 s on one H100.", "HSE06 relaxation and search for lower states, in the DFT code, 3 runs (300 atoms): 2,319 to 3,453 s each on 16 vCPUs (AMD EPYC 9755, Intel Xeon Platinum 8488C).", "HSE06 relaxations and searches for lower states under strain of the perfect supercell, in the DFT code, 5 runs (300 atoms): 50 to 97 s each on one H200.", "HSE06 relaxations and searches for lower states under strain, in the DFT code (300 atoms): 8,788 s on 16 vCPUs (AMD EPYC).", "DD-r²SCAN relaxation and search for lower states of the perfect supercell, in the DFT code (300 atoms): 43 s on one H200.", "DD-r²SCAN relaxation and search for lower states, in the DFT code, 3 runs (300 atoms): 69 to 75 s each on one H100.", "r²SCAN relaxation and search for lower states of the perfect supercell, in the DFT code (300 atoms): 66 s on 16 vCPUs (AMD EPYC).", "r²SCAN relaxation and search for lower states, in the DFT code, 3 runs (300 atoms): 345 to 845 s each on 16 vCPUs (Intel Xeon)."]}